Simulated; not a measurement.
{"title": "Electromigration barriers: the divacancy in Al6Re", "crystal": {"formula": "Al6Re", "structure": "space group Cmcm", "space group": "Cmcm (63)", "r²SCAN conventional cell's edges in Å, and its angles": [7.59, 6.573, 8.999, 90.0, 90.0, 90.0]}, "method": "Plane-wave PAW DFT in our DFT code, in a periodic cell of 112 sites, at the perfect crystal's lattice at 0 K, with no spin–orbit coupling or zero-point energy. The learned potential PET-MAD proposed the starting structures, and gives none of the values. Structures and vibrations are r²SCAN's, without spin, with 0.25 eV of Gaussian smearing and k-points about 0.24 Å⁻¹ apart. Energies are single points on an interpolated mesh that is three times as fine, extrapolated from 0.15 eV of smearing to none, each with a search for lower electronic and magnetic states at 0.35 Å⁻¹. PBEsol and RPBE take those structures, scaled to their own volumes of the crystal. The smooth cutoff's middle is 420 eV in r²SCAN and 360 eV in the others. Each energy is corrected to zero pressure, by r²SCAN's stress and bulk modulus. The vibrations of form 2 and form 3 were run separately, in 8 minutes on an H100, and aren't among its listed runs.", "lab_check": "This method missed its lab check. The main method differed from the measured values of 12 energies of vacancies' formation and migration by 12% on average; 5 elements' activation energies of self-diffusion by 3% on average; 5 elements' diffusion coefficients at high temperatures by a factor of 6.9 on average (all too low); 7 tracers' activation energies in compounds by 27% on average (5 too high); and 4 tracers' diffusion coefficients in compounds by a factor of 110 on average (all too low). Those are in Al, Co, Cu, Mo, MoSi2, Ni2Si, Ni3Al, NiAl, TiAl and W, and we found no firm value for Ru, Rh or Ir. Only the compounds' tracers were outside our limits. Compounds were taken as exactly stoichiometric, though a slight excess of one element can move their energies by more than these misses.", "our_tests": "In r²SCAN, in five or six crystals of high symmetry, cells of over twice the size moved 24 single defects' formation energies by 2% on average (0.13 eV at most), and 10 vacancies' barriers by 2% (0.08 eV). One of those cells' 9 searches for an interstitial missed its lowest form, by 0.2 eV. Denser k-points moved such energies by under 1% on average, and prefactors by up to threefold. A second search, on another potential, repeated 20 of 20 defects' barriers, and VASP's single points differed on 13 by under 1% on average (0.04 eV at most). A search can still miss a lower form or route. ", "about": "As this defect travels it carries 1 Al atom the other way and 1 Re atom the other way. A migration barrier is the highest saddle of the lowest route found on which the defect advances without end, over the lowest form that has the same atoms, which needn't lie on that route. How much it carries depends on its number too, so the activation energy adds its formation energy, with atoms taken from or given to the bulk. That is an effective energy at 300 °C, with the chemical potentials that the bulk's single defects set at the exact composition. Rates are from classical harmonic transition-state theory, with the forms in equilibrium with each other, and are poor for barriers under about 0.15 eV. All methods use r²SCAN's vibrations of all the free atoms, in which any mode under 1.0 THz counts as that, but for a saddle's unstable one. Diffusion is that of a walk on the listed hops. A hop with no prefactor of its own takes that of r²SCAN's limiting one, and a form with no vibrations of its own takes the entropy of r²SCAN's lowest. The walk's count of parallel paths can be threefold off. The temperatures stand for a working chip, an accelerated test and the hottest step in making its wiring, at zero pressure. The current's force isn't calculated here. Lengths are in Å, volumes in Å³, charges in e and moments in μB. Bader charges are rough, and are left out where the program found their basins unstable.", "search": {"about": "The potential tried hops of near atoms of either element into an empty site, and of two in a chain where one alone fell back. The defect had to stay within about 5 Å across, with at most three further misplaced atoms or empty sites. It sought no saddle over 7 eV. r²SCAN screened the likely hops by single points, and refined the lowest routes by climbing-image elastic bands.", "on the potential": {"forms": 127, "elastic bands": 1114}, "in r²SCAN": {"single points": 42, "relaxations": 15, "elastic bands": 17}}, "effective formation energy of its lowest form, eV": {"r²SCAN": 1.92, "PBEsol": 1.94, "RPBE": 1.69, "spread": "0.25 eV, or 14% of their mean size"}, "binding energy of form 1 against its parts far apart (Al vacancy and Re vacancy), in eV, positive if bound": {"r²SCAN": 0.5, "PBEsol": 0.5, "RPBE": 0.43}, "supercell": [[0.0, 13.1459, 0.0], [-7.59, 6.573, -8.9986], [-7.59, -6.573, 8.9986]], "perfect crystal, in r²SCAN": {"Al": {}, "Re": {}}, "forms, with energies over each method's lowest": [{"form": 1, "energy, eV": {"r²SCAN": 0.0, "PBEsol": 0.0, "RPBE": 0.0}, "in r²SCAN": {"parts": [{"part": "Al vacancy", "site's multiplicity and symmetry": "8, m..", "neighbours": {"Al": "1 at 2.30, 1 at 2.38, 2 at 2.69, 2 at 2.80, 2 at 2.86, 2 at 2.95"}, "neighbours in the perfect cell": {"Al": "1 at 2.51, 1 at 2.69, 2 at 2.76, 2 at 2.90, 2 at 2.95, 2 at 2.96", "Re": "1 at 2.52"}}, {"part": "Re vacancy", "neighbours": {"Al": "1 at 2.34, 2 at 2.48, 4 at 2.62, 2 at 2.68"}, "neighbours in the perfect cell": {"Al": "2 at 2.52, 2 at 2.59, 4 at 2.63, 2 at 2.66"}}], "the parts' distances from each other": [2.52], "structure": {"elements, in order": "Al95Re15", "positions": [[-8.9085, 9.9292, 0.01], [-6.2199, -3.507, 4.5132], [-6.2714, 9.9292, 0.0101], [-8.9605, -3.5065, 4.5129], [-7.5903, 12.3619, 1.1317], [-7.5905, -5.6598, 5.7098], [-7.59, -1.1932, 4.0691], [-6.2127, 7.9301, 2.1712], [-8.981, -1.5116, 6.712], [-8.9674, 7.9299, 2.1712], [-6.1991, -1.5112, 6.7117], [-8.913, 3.2973, 0.0156], [-6.2338, 3.4975, 4.5341], [-6.267, 3.2967, 0.0155], [-8.9459, 3.4981, 4.5341], [-7.5898, 1.1827, 4.9703], [-7.5905, 5.6837, 0.9069], [-7.5901, 0.772, 7.8891], [-7.5896, 5.8164, 3.6184], [-6.2219, 1.374, 2.2901], [-8.954, 5.2724, 6.8322], [-8.9581, 1.3741, 2.2902], [-6.2259, 5.2726, 6.8318], [-5.1189, 6.5333, -0.0072], [-10.063, 13.1393, -4.5108], [-2.4519, 6.6073, -0.031], [-5.1487, 6.6258, 4.5275], [-11.3512, 10.7393, -3.5694], [-3.8097, 8.9844, 0.8707], [-11.3989, 10.7448, -0.8977], [-3.7167, 9.03, 3.5197], [-2.4212, 4.6429, 2.1864], [-12.7398, 1.907, -2.2027], [-5.1708, 4.6765, 2.2647], [-9.9886, 1.9094, -2.2393], [-1.3163, 9.8067, -0.003], [-6.2714, 3.3079, -4.4925], [-13.8638, 9.8068, -0.003], [-8.9084, 3.3066, -4.4921], [-7.59, 13.9916, -3.5924], [-7.5901, 18.9006, -8.3393], [-7.5901, 0.8152, -0.8851], [-7.5893, 5.7491, -5.5205], [-6.2317, 14.5016, -6.747], [-8.9621, 5.189, -2.2302], [-8.9483, 14.5014, -6.747], [-6.2179, 5.1891, -2.2309], [-5.1199, -0.037, 0.0268], [-10.0535, 6.5425, -4.5078], [-2.4289, 0.1204, -0.0185], [-5.1256, 0.0054, 4.5175], [-11.4358, 4.0987, -3.5438], [-3.8609, 2.4427, 0.9691], [-11.4439, 4.1596, -0.8905], [-3.8001, 2.4245, 3.6258], [-2.3955, 11.2621, 2.1472], [-12.7686, 8.484, -2.3146], [-5.1757, 11.2221, 2.312], [-10.01, 8.4998, -2.2324], [-1.3631, 3.1529, -0.0199], [-6.2727, 9.8708, -4.5222], [-13.8174, 3.1521, -0.0198], [-8.9074, 9.8703, -4.522], [-7.5904, 7.4069, -3.5769], [-7.5899, 12.1976, -8.2507], [-7.5897, 7.4704, -0.8714], [-7.59, 12.3018, -5.5093], [-6.2121, 7.9211, -6.74], [-8.9538, 11.7813, -2.2488], [-8.9678, 7.9211, -6.7398], [-6.2262, 11.7814, -2.2487], [-12.7281, 6.6078, -0.0312], [-10.0313, 6.6243, 4.5269], [-10.0611, 6.5332, -0.0074], [-5.1171, 13.1383, -4.5109], [-3.829, 10.7387, -3.569], [-11.3705, 8.9842, 0.8708], [-3.7811, 10.7451, -0.8974], [-11.4629, 9.0293, 3.52], [-10.0094, 4.6759, 2.2638], [-5.1917, 1.9092, -2.2397], [-12.7588, 4.6427, 2.1859], [-2.4411, 1.9075, -2.204], [-12.7513, 0.1195, -0.0183], [-10.0542, 0.0045, 4.5177], [-10.0603, -0.0375, 0.0269], [-5.1265, 6.5424, -4.5074], [-3.7451, 4.0993, -3.5445], [-11.3196, 2.4424, 0.969], [-3.7363, 4.1594, -0.8907], [-11.3797, 2.4242, 3.6258], [-10.0047, 11.2215, 2.3122], [-5.1699, 8.4998, -2.2322], [-12.7848, 11.262, 2.1478], [-2.4113, 8.4838, -2.3145], [-7.59, 10.1259, 2.3003], [-7.5897, 3.5848, 2.2942], [-7.59, 3.0141, 6.7411], [-3.7911, 6.8591, 2.2385], [-11.3642, 12.8663, -2.2434], [-7.5903, 16.7169, -6.7617], [-7.59, 2.9859, -2.2303], [-3.8169, 0.2865, 2.2701], [-11.3784, 6.2869, -2.2598], [-7.5901, 10.1266, -6.806], [-7.5899, 9.5786, -2.2554], [-11.3891, 6.8588, 2.2382], [-3.8157, 12.8662, -2.2437], [-11.3629, 0.2862, 2.2704], [-3.8015, 6.2869, -2.2592]]}}}, {"form": 2, "energy, eV": {"r²SCAN": 0.0, "PBEsol": 0.0, "RPBE": 0.0}, "in r²SCAN": {"parts": [{"part": "Al vacancy", "site's multiplicity and symmetry": "8, m.."}, "Re vacancy"], "the parts' distances from each other": [2.52], "other atoms far off any site, with that distance": [["Al", 0.61]], "its vibrations' entropy over form 1's, with thermal expansion, in k": 0.0, "its share of these defects at 300 °C": 0.28}}, {"form": 3, "energy, eV": {"r²SCAN": 0.09, "PBEsol": 0.22, "RPBE": 0.18}, "in r²SCAN": {"parts": [{"part": "Al vacancy", "site's multiplicity and symmetry": "8, m.."}, {"part": "Al vacancy", "site's multiplicity and symmetry": "8, m.."}, "Al on Re's site"], "the parts' distances from each other, from an antisite's lattice site": [2.69, 2.52, 2.52], "its vibrations' entropy over form 1's, with thermal expansion, in k": 2.8, "its share of these defects at 300 °C": 0.42}}, {"form": 4, "energy, eV": {"r²SCAN": 0.2, "PBEsol": 0.2, "RPBE": 0.16}, "in r²SCAN": {"parts": [{"part": "Al vacancy", "site's multiplicity and symmetry": "8, m.."}, "Re vacancy"], "the parts' distances from each other": [4.64]}}, {"form": 5, "energy, eV": {"r²SCAN": 0.5, "PBEsol": 0.47, "RPBE": 0.46}, "in r²SCAN": {"parts": [{"part": "Al vacancy", "site's multiplicity and symmetry": "8, 2.."}, "Re vacancy"], "the parts' distances from each other": [2.63], "other atoms far off any site, with that distance": [["Al", 1.2]]}}, {"form": 6, "energy, eV": {"r²SCAN": 0.55, "PBEsol": 0.61, "RPBE": 0.52}, "in r²SCAN": {"parts": [{"part": "Al vacancy", "site's multiplicity and symmetry": "8, ..m"}, "Re vacancy"], "the parts' distances from each other": [2.59]}}, {"form": 7, "energy, eV": {"r²SCAN": 0.76, "PBEsol": 0.78, "RPBE": 0.69}, "in r²SCAN": {"parts": [{"part": "Al vacancy", "site's multiplicity and symmetry": "8, ..m"}, "Re vacancy"], "the parts' distances from each other": [2.66]}}, {"form": 8, "energy, eV": {"r²SCAN": 0.8, "PBEsol": 0.81, "RPBE": 0.72}, "in r²SCAN": {"parts": [{"part": "Al vacancy", "site's multiplicity and symmetry": "8, m.."}, {"part": "Al vacancy", "site's multiplicity and symmetry": "8, 2.."}, "Al on Re's site"], "the parts' distances from each other, from an antisite's lattice site": [4.53, 2.52, 2.63], "other atoms far off any site, with that distance": [["Al", 0.94]]}}, {"form": 9, "energy, eV": {"r²SCAN": 0.93, "PBEsol": 0.87, "RPBE": 0.87}, "in r²SCAN": {"parts": ["Re vacancy", "Re vacancy", {"part": "Re on Al's site", "site's multiplicity and symmetry": "8, 2.."}], "the parts' distances from each other, from an antisite's lattice site": [4.53, 2.63, 2.63]}}, {"form": 10, "energy, eV": {"r²SCAN": 1.37, "PBEsol": 1.37, "RPBE": 1.37}, "in r²SCAN": {"parts": ["Re vacancy", "Re vacancy", {"part": "Re on Al's site", "site's multiplicity and symmetry": "8, ..m"}], "the parts' distances from each other, from an antisite's lattice site": [5.02, 2.59, 2.66], "other atoms far off any site, with that distance": [["Al", 0.82]]}}, {"form": 11, "energy, eV": {"r²SCAN": 1.46, "PBEsol": 1.58, "RPBE": 1.38}, "in r²SCAN": {"parts": [{"part": "Al vacancy", "site's multiplicity and symmetry": "8, ..m"}, {"part": "Al vacancy", "site's multiplicity and symmetry": "8, ..m"}, "Al on Re's site"], "the parts' distances from each other, from an antisite's lattice site": [5.02, 2.59, 2.66]}}], "hops, with energies likewise": [{"hop": 1, "from form": 2, "to form": 3, "moves": ["Al goes 2.24 Å along about ⟨02-1⟩, from Al's site to Re's site"], "saddle, eV": {"r²SCAN": 0.45, "PBEsol": 0.34, "RPBE": 0.34}, "note": "To within 0.15 Å, its saddle is also that of this hop in another orientation, and they share its rate in the diffusion."}, {"hop": 2, "from form": 2, "to form": 5, "moves": ["Al goes 1.69 Å, from Al's site to off the sites"], "saddle, eV": {"r²SCAN": 0.52, "PBEsol": 0.46, "RPBE": 0.45}}, {"hop": 3, "from form": 3, "to form": 8, "moves": ["Al goes 2.96 Å, from Al's site to Al's site"], "saddle, eV": {"r²SCAN": 0.97, "PBEsol": 1.03, "RPBE": 0.95}}, {"hop": 4, "from form": 2, "to form": 8, "moves": ["Al goes 2.51 Å, from Al's site to Re's site"], "saddle, eV": {"r²SCAN": 1.28, "PBEsol": 1.21, "RPBE": 1.12}}, {"hop": 5, "from form": 7, "to form": 11, "moves": ["Al goes 2.1 Å along about ⟨1-20⟩, from Al's site to Re's site"], "saddle, eV": {"r²SCAN": 1.6, "PBEsol": 1.59, "RPBE": 1.42}, "note": "To within 0.15 Å, its saddle is also that of this hop in another orientation, and they share its rate in the diffusion."}, {"hop": 6, "from form": 6, "to form": 11, "moves": ["Al goes 2.95 Å along about ⟨2-10⟩, from Al's site to Re's site"], "saddle, eV": {"r²SCAN": 2.23, "PBEsol": 2.25, "RPBE": 2.05}}, {"hop": 7, "from form": 2, "to form": 9, "moves": ["Re goes 2.61 Å, from Re's site to Al's site", "Al goes 2.41 Å, from Al's site to Al's site", "Al swings aside and back"], "saddle, eV": {"r²SCAN": 2.91, "PBEsol": 2.79, "RPBE": 2.71}, "r²SCAN Vineyard prefactor from form 1, THz": 73.0, "note": "To within 0.15 Å, its saddle is also that of hop 8, and they share its rate in the diffusion."}, {"hop": 8, "from form": 9, "to form": 5, "moves": ["Re goes 2.61 Å, from Al's site to Re's site", "Al swings aside and back"], "saddle, eV": {"r²SCAN": 2.91, "PBEsol": 2.79, "RPBE": 2.71}, "r²SCAN Vineyard prefactor from form 1, THz": 73.0, "note": "To within 0.15 Å, its saddle is also that of hop 7, and they share its rate in the diffusion."}, {"hop": 9, "from form": 7, "to form": 10, "moves": ["Re goes 2.92 Å along about ⟨1-20⟩, from Re's site to Al's site"], "saddle, eV": {"r²SCAN": 3.38, "PBEsol": 3.19, "RPBE": 3.09}}, {"hop": 10, "from form": 6, "to form": 10, "moves": ["Re goes 2.53 Å along about ⟨2-10⟩, from Re's site to Al's site"], "saddle, eV": {"r²SCAN": 3.65, "PBEsol": 3.56, "RPBE": 3.44}, "r²SCAN Vineyard prefactor from form 1, THz": 360.0, "note": "To within 0.15 Å, its saddle is also that of this hop in another orientation, and they share its rate in the diffusion."}], "directions": {"along a": {"the hops in one period of r²SCAN's route, each in some orientation and sense": [10, 9, 5, 6], "limiting hop": {"r²SCAN": 10, "PBEsol": 10, "RPBE": 10}, "migration barrier, eV": {"r²SCAN": 3.65, "PBEsol": 3.56, "RPBE": 3.44, "spread": "0.21 eV, or 6% of their mean size"}, "form 1 isn't on this route, whose barrier from its own lowest form is, in eV": {"r²SCAN": 3.1, "PBEsol": 2.95, "RPBE": 2.92}, "activation energy, with its formation, eV": {"r²SCAN": 5.57, "PBEsol": 5.5, "RPBE": 5.14, "spread": "0.43 eV, or 8% of their mean size"}, "r²SCAN migration volume": 1.1, "rates": {"r²SCAN unstable mode, i THz": 3.0, "r²SCAN Vineyard prefactor from form 1, in the fixed cell, THz": 360.0, "modes too soft to be harmonic, which count as 1.0 THz, with a slightly unstable one negative": [1.0, 0.9], "prefactor with thermal expansion, as used, THz": 510.0, "prefactor in a method with another limiting hop or lowest form, from r²SCAN's vibrations of those, with thermal expansion, as used, THz": {"PBEsol": 530.0, "RPBE": 530.0}, "log10 of the passages over one such saddle each way, per second, over the number of defects in the lowest form": {"100 °C": {"r²SCAN": -34.6, "PBEsol": -33.4, "RPBE": -31.8, "spread": 2.8}, "300 °C": {"r²SCAN": -17.4, "PBEsol": -16.6, "RPBE": -15.6, "spread": 1.8}, "400 °C": {"r²SCAN": -12.6, "PBEsol": -11.9, "RPBE": -11.1, "spread": 1.5}}}, "log10 of the defect's own diffusion coefficient at 300 °C, in cm²/s": {"r²SCAN": -32.8, "PBEsol": -31.7, "RPBE": -30.8}, "limiting saddle, in r²SCAN": {"moving atoms": [{"element": "Re", "off the straight line": 0.21, "neighbours": {"Al": "2 at 2.50, 1 at 2.54, 2 at 2.57, 2 at 2.89"}, "moment": 0.59}], "structure": {"elements, in order": "Al95Re15", "positions": [[-8.9249, 9.8307, 0.0178], [-6.2022, -3.4241, 4.459], [-6.2022, 9.721, 0.0396], [-8.9248, -3.315, 4.4806], [-7.7143, 7.3633, 5.5272], [-7.5624, 12.0695, 0.9153], [-7.5806, -5.6662, 8.1752], [-7.5626, -1.0761, 3.5827], [-8.9416, -1.3632, 6.7551], [-8.9699, 8.0433, 2.2492], [-6.2017, -1.3743, 6.6769], [-8.9107, 3.426, -0.0051], [-6.2674, 3.3001, 4.5074], [-6.2672, 3.2997, -0.0087], [-8.9109, 3.4261, 4.5036], [-7.6033, 0.927, 5.2241], [-7.3086, 5.8633, 0.9928], [-7.5506, 0.7894, 7.9445], [-7.3088, 5.8634, 3.5057], [-6.2104, 1.3682, 2.2496], [-8.9793, 5.1799, 6.8786], [-8.9763, 1.3728, 2.2493], [-6.2421, 5.2091, 6.783], [-5.1673, 6.7018, -0.217], [-10.0828, 13.2449, -4.5065], [-2.493, 6.6716, 0.0065], [-5.1673, 6.7019, 4.7152], [-11.3806, 10.809, -3.6716], [-3.8157, 8.971, 0.9479], [-11.4182, 10.6704, -0.9819], [-3.8159, 8.9711, 3.5504], [-2.4433, 4.8357, 2.2495], [-12.731, 1.9473, -2.1019], [-5.1506, 4.5789, 2.2497], [-9.9946, 1.9187, -2.1299], [-1.3623, 9.712, 0.0311], [-6.2756, 3.2601, -4.5036], [-13.8656, 9.8336, 0.0034], [-8.9524, 3.1389, -4.5312], [-7.5505, 13.9353, -3.4461], [-7.5962, 18.8028, -8.0982], [-7.6033, 0.9269, -0.7258], [-7.5962, 5.6564, -5.3998], [-6.1952, 14.4982, -6.7495], [-8.9793, 5.1799, -2.3802], [-8.9355, 14.4788, -6.7495], [-6.2421, 5.209, -2.2848], [-5.1393, 0.0241, 0.0214], [-10.0602, 6.5712, -4.513], [-2.4702, -0.0011, 0.0129], [-5.1394, 0.023, 4.4771], [-11.3684, 4.1251, -3.5668], [-3.7726, 2.4221, 0.8882], [-11.3926, 4.1814, -0.8792], [-3.7731, 2.4206, 3.6124], [-2.4276, 11.1882, 2.2492], [-12.7714, 8.4931, -2.3018], [-5.1891, 11.2723, 2.2489], [-10.0334, 8.5182, -2.3083], [-1.3249, 3.2994, 0.0045], [-6.267, 9.9388, -4.5021], [-13.857, 3.3658, 0.0021], [-8.9149, 9.8726, -4.5046], [-7.5806, 7.48, -3.677], [-7.6751, 12.3185, -8.0737], [-7.7144, 7.3632, -1.029], [-7.6749, 12.3188, -5.4253], [-6.2163, 7.9452, -6.7493], [-8.9417, 11.7826, -2.2564], [-8.9442, 7.9393, -6.749], [-6.2018, 11.7717, -2.1779], [-12.7176, 6.5427, -0.0006], [-10.0381, 6.5229, 4.4587], [-10.0382, 6.5232, 0.0397], [-5.1275, 13.116, -4.4996], [-3.8028, 10.7545, -3.6209], [-11.3324, 9.0009, 0.9291], [-3.7785, 10.6982, -0.9332], [-11.3322, 9.0007, 3.5694], [-9.9881, 4.6906, 2.2492], [-5.1813, 1.9202, -2.1989], [-12.7509, 4.64, 2.2493], [-2.4434, 1.9452, -2.1923], [-12.7055, -0.0299, 0.0219], [-10.0229, -0.0822, 4.4486], [-10.0229, -0.0822, 0.0499], [-5.1154, 6.5432, -4.522], [-3.8281, 4.0977, -3.5188], [-11.3864, 2.4039, 0.8994], [-3.7906, 4.2351, -0.8294], [-11.3863, 2.4037, 3.5996], [-9.976, 11.2279, 2.2492], [-5.1409, 8.5203, -2.3983], [-12.7535, 11.2041, 2.2494], [-2.4045, 8.4917, -2.3702], [-7.578, -3.5788, 6.7169], [-7.5956, 3.5938, 2.2493], [-7.6055, 2.9902, 6.7533], [-5.0252, 7.1167, 2.2491], [-11.3539, 12.8644, -2.2151], [-7.5816, 16.6816, -6.7494], [-7.6055, 2.9901, -2.2549], [-3.7728, 0.3041, 2.2493], [-11.3871, 6.2989, -2.268], [-7.6064, 10.1492, -6.7493], [-7.578, 9.5671, -2.2184], [-11.401, 6.852, 2.2492], [-3.7971, 12.872, -2.2321], [-11.3862, 0.2723, 2.2493], [-3.7638, 6.2913, -2.285]]}}}, "along b": {"the hops in one period of r²SCAN's route, each in some orientation and sense": [10, 9, 5, 6], "limiting hop": {"r²SCAN": 10, "PBEsol": 10, "RPBE": 10}, "energies and rates": "the same as along a", "log10 of the defect's own diffusion coefficient at 300 °C, in cm²/s": {"r²SCAN": -32.9, "PBEsol": -31.9, "RPBE": -30.9}}, "along c": {"the hops in one period of r²SCAN's route, each in some orientation and sense": [8, 2, 1, 1, 2, 8, 8, 2, 1, 1, 2, 8], "limiting hop": {"r²SCAN": 8, "PBEsol": 8, "RPBE": 7}, "migration barrier, eV": {"r²SCAN": 2.91, "PBEsol": 2.79, "RPBE": 2.71, "spread": "0.20 eV, or 7% of their mean size"}, "activation energy, with its formation, eV": {"r²SCAN": 4.83, "PBEsol": 4.73, "RPBE": 4.4, "spread": "0.43 eV, or 9% of their mean size"}, "r²SCAN migration volume": -0.8, "rates": {"r²SCAN unstable mode, i THz": 2.3, "r²SCAN Vineyard prefactor from form 1, in the fixed cell, THz": 73.0, "modes too soft to be harmonic, which count as 1.0 THz, with a slightly unstable one negative": [1.0], "prefactor with thermal expansion, as used, THz": 57.0, "prefactor in a method with another limiting hop or lowest form, from r²SCAN's vibrations of those, with thermal expansion, as used, THz": {"PBEsol": 59.0, "RPBE": 59.0}, "log10 of the passages over one such saddle each way, per second, over the number of defects in the lowest form": {"100 °C": {"r²SCAN": -25.6, "PBEsol": -23.9, "RPBE": -22.8, "spread": 2.8}, "300 °C": {"r²SCAN": -11.8, "PBEsol": -10.8, "RPBE": -10.1, "spread": 1.7}, "400 °C": {"r²SCAN": -8.0, "PBEsol": -7.1, "RPBE": -6.5, "spread": 1.5}}}, "log10 of the defect's own diffusion coefficient at 300 °C, in cm²/s": {"r²SCAN": -27.4, "PBEsol": -26.1, "RPBE": -25.4}, "limiting saddle, in r²SCAN": {"moving atoms": [{"element": "Re", "off the straight line": 0.24, "neighbours": {"Al": "1 at 2.49, 3 at 2.54, 1 at 2.66, 1 at 2.75, 1 at 2.80, 1 at 2.88"}}, {"element": "Al", "off the straight line": 0.73, "neighbours": {"Al": "1 at 2.60, 1 at 2.70, 2 at 2.77, 1 at 2.81, 1 at 3.09, 2 at 3.34", "Re": "1 at 2.73, 1 at 2.75"}}], "structure": {"elements, in order": "Al95Re15", "positions": [[-8.934, 9.9724, 0.0016], [-7.497, -5.6227, 5.2869], [-6.2305, 9.9762, -0.0038], [-8.9171, -3.5002, 4.3769], [-7.5698, 12.1614, 1.1548], [-7.5521, -5.5413, 7.9738], [-7.4607, -1.3109, 3.9328], [-6.3427, 7.7929, 1.7999], [-8.8261, -1.6022, 6.6921], [-9.0144, 7.9979, 2.1347], [-6.1337, -1.1242, 6.8189], [-8.9195, 3.1176, 0.0327], [-6.2186, 3.4646, 4.5294], [-6.2098, 3.1821, 0.0043], [-8.9119, 3.447, 4.5204], [-7.5608, 1.0749, 5.1084], [-7.5802, 5.4276, 0.5947], [-7.6399, 0.8407, 7.9498], [-7.6093, 5.7743, 3.4194], [-6.1916, 1.3185, 2.2897], [-8.9696, 5.2622, 6.8136], [-8.9875, 1.335, 2.2787], [-6.1931, 5.2535, 6.8523], [-5.0476, 6.3889, -0.0296], [-10.1257, 13.3027, -4.4799], [-2.4698, 6.7423, 0.0198], [-5.1444, 6.3245, 4.5317], [-11.3019, 10.7276, -3.5692], [-3.9196, 9.1353, 1.1688], [-11.4303, 10.6945, -0.9254], [-4.9019, 8.9676, 3.7596], [-2.4338, 4.703, 2.2816], [-12.6543, 1.817, -2.2059], [-5.1866, 4.6543, 2.2202], [-9.9836, 1.9397, -2.2017], [-1.3514, 9.7793, 0.0373], [-6.2925, 3.2975, -4.4649], [-13.8757, 9.7986, 0.0398], [-9.0299, 3.3274, -4.4371], [-7.6067, 14.056, -3.611], [-7.5943, 18.8148, -8.1855], [-7.5715, 0.7877, -0.8712], [-7.5517, 5.7249, -5.4128], [-6.2718, 14.4867, -6.7065], [-8.9271, 5.2024, -2.1811], [-9.0538, 14.5626, -6.647], [-6.1816, 5.1869, -2.2354], [-5.126, -0.0312, 0.0422], [-10.0299, 6.4877, -4.4654], [-2.4328, 0.0822, -0.0174], [-5.0768, 0.0763, 4.519], [-11.6047, 4.1001, -3.4834], [-3.8334, 2.4723, 1.0088], [-11.3408, 4.1687, -0.8817], [-3.7763, 2.422, 3.6446], [-2.3793, 11.2743, 2.2244], [-12.7544, 8.5184, -2.3109], [-5.1712, 11.3284, 2.2542], [-9.9739, 8.5139, -2.2221], [-1.3755, 3.1433, 0.0402], [-6.2455, 9.8479, -4.5152], [-13.8368, 3.3068, -0.1485], [-8.8759, 9.8335, -4.519], [-7.5677, 7.3894, -3.4885], [-7.6028, 12.2907, -8.1568], [-7.5636, 7.613, -0.6895], [-7.6067, 12.2712, -5.4188], [-6.2117, 7.9321, -6.7156], [-8.9188, 11.8122, -2.3397], [-8.9192, 7.9137, -6.6522], [-6.2127, 11.7881, -2.3142], [-12.701, 6.6729, 0.0143], [-10.0127, 6.6032, 4.5124], [-10.0359, 6.5445, 0.0176], [-5.1132, 13.1495, -4.5047], [-3.7973, 10.7507, -3.6153], [-11.3356, 9.0163, 0.9383], [-3.7395, 10.6521, -0.9312], [-11.3972, 8.9934, 3.5424], [-10.0101, 4.6317, 2.2047], [-5.1841, 1.8977, -2.2364], [-12.7584, 4.6469, 2.2549], [-2.4219, 1.8588, -2.2708], [-12.7154, 0.0344, 0.008], [-9.9839, -0.0693, 4.4821], [-10.0056, -0.0604, 0.0574], [-5.0886, 6.5418, -4.478], [-3.7472, 4.0861, -3.5609], [-11.4049, 2.4145, 0.9324], [-3.6548, 4.0772, -0.9529], [-11.3519, 2.3975, 3.6269], [-9.9924, 11.238, 2.3277], [-5.1469, 8.4544, -2.2594], [-12.7791, 11.2237, 2.2185], [-2.3969, 8.5031, -2.3592], [-6.7045, 9.919, 5.6095], [-7.5872, 3.5138, 2.2759], [-7.5771, 3.0681, 6.7534], [-3.8891, 6.8963, 2.2966], [-11.3139, 12.8305, -2.2025], [-7.6193, 16.7112, -6.7085], [-7.5721, 2.993, -2.2063], [-3.7421, 0.3052, 2.2732], [-11.3223, 6.3464, -2.2191], [-7.5732, 10.1453, -6.8136], [-7.5705, 9.5937, -2.2453], [-11.3854, 6.8364, 2.247], [-3.831, 12.8392, -2.2226], [-11.4018, 0.2807, 2.263], [-3.7133, 6.2511, -2.255]]}}}}, "in a cell of 224 sites, which isn't used": {"effective formation energy, eV": {"r²SCAN": 1.94, "PBEsol": 1.97, "RPBE": 1.71}, "migration barrier, eV": {}}, "for reference, copper's vacancy, calculated alike": {"migration barrier, eV": {"r²SCAN": 0.81, "PBEsol": 0.82, "RPBE": 0.69}, "activation energy, with its formation, eV": {"r²SCAN": 1.96, "PBEsol": 2.07, "RPBE": 1.68}}, "doubts": ["Some of these results are doubtful; see the notes after them."], "notes_on_the_results": {"doubts": ["The potential's search left paths untried or unsettled that might be lower.", "Its lowest form, or one on its route, disturbs atoms half a cell apart, and so feels its own image. A larger cell could change its energies by more than in our tests. ", "A repeat in a wider cell, of 224 sites, isn't used, since it lacks a barrier, in some direction or method, that this one has.", "The search found other magnetic states, lower by up to 0.03 eV in r²SCAN. Their energies are used, but their structures weren't relaxed again. r²SCAN tends to overstate metals' magnetism."]}, "run_times": ["r²SCAN relaxation of the crystal, and its stresses in each functional, in our DFT code (14 atoms): 154 s on 16 vCPUs (Intel Xeon).", "r²SCAN relaxation in our DFT code (112 atoms): 28 s on 16 vCPUs (Intel Xeon).", "r²SCAN single point, with a search for lower electronic states, in our DFT code, 4 runs (112 to 224 atoms): 25 to 29 s each on one H100.", "PBEsol single point, with a search for lower electronic states, in our DFT code, 4 runs (112 to 224 atoms): 12 to 17 s each on one H100.", "RPBE single point, with a search for lower electronic states, in our DFT code, 4 runs (112 to 224 atoms): 12 to 21 s each on one H100.", "r²SCAN vibrations in our DFT code, 4 runs (112 to 224 atoms): 17 to 36 s each on one H100.", "search for forms and paths on a learned potential, 2 runs (110 to 222 atoms): 14,362 to 20,244 s each on 16 vCPUs (AMD EPYC, Intel Xeon).", "r²SCAN single points on proposed structures in our DFT code, 7 runs (110 atoms): 77 to 237 s each on 16 vCPUs (AMD EPYC, AMD EPYC 9755, Intel Xeon, Intel Xeon 6975P-C).", "r²SCAN relaxation in our DFT code, 22 runs (110 to 224 atoms): 8 to 19 s each on one H100.", "r²SCAN climbing-image elastic band in our DFT code, 5 runs (110 atoms): 363 to 1,472 s each on 16 vCPUs (AMD EPYC, Intel Xeon, Intel Xeon 6975P-C, Intel Xeon Platinum 8259CL).", "r²SCAN climbing-image elastic band in our DFT code, 12 runs (110 atoms): 18 to 36 s each on one H100.", "r²SCAN single point, with a search for lower electronic states, in our DFT code, 21 runs (110 atoms): 151 to 500 s each on 16 vCPUs (AMD EPYC, AMD EPYC 9755, Intel Xeon, Intel Xeon 6975P-C).", "PBEsol single point, with a search for lower electronic states, in our DFT code, 21 runs (110 atoms): 66 to 251 s each on 16 vCPUs (AMD EPYC, AMD EPYC 9755, Intel Xeon, Intel Xeon 6975P-C).", "RPBE single point, with a search for lower electronic states, in our DFT code, 21 runs (110 atoms): 67 to 258 s each on 16 vCPUs (AMD EPYC, AMD EPYC 9755, Intel Xeon, Intel Xeon 6975P-C, Intel Xeon Platinum 8259CL).", "r²SCAN vibrations, for some of the atoms, in our DFT code, 18 runs (110 atoms): 1,116 to 7,022 s each on 16 vCPUs (AMD EPYC, Intel Xeon).", "r²SCAN vibrations, for some of the atoms, in our DFT code, 14 runs (110 to 222 atoms): 55 to 183 s each on one H100.", "r²SCAN single points on proposed structures in our DFT code, 4 runs (110 to 222 atoms): 13 to 17 s each on one H100.", "search for forms and paths on a learned potential (110 atoms): 6,878 s on 32 vCPUs (AMD EPYC)."]}